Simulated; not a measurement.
{"formula": "NaIr4P12", "space_group": "Im-3", "property": "orbital make-up of the electronic states", "method": {"name": "r²SCAN, with Löwdin's projections of the states", "program": "our DFT code", "known_error": "In our tests on 61 crystals, our DFT code and VASP agreed within 0.05 eV on a centre and 1 point on a share nine times in ten, but another choice of orbitals often changes a share by 10 to 60% of itself, and typically moves a centre by 0.1 eV, or by 0.3 for an early metal's d and 0.7 for a metal's p."}, "notes": ["Our DFT code projects the states on free atoms' orbitals, made orthogonal by Löwdin's method, and our own script averages over energy, so counts and shares are approximate.", "A shell's centre is the mean energy of the middle 80% of its filled states, over all its element's atoms, and its marks are the means around their 10% and 90% points. Its count includes its share of the bonds, so a formally empty shell has one too.", "Energies are from the Fermi level, and states are counted down to −12 eV, or −17 for P 3p. A shell may have gaps between its marks, so its centre is a mean and needn't be a level. Weight in a distant band can pull a mark far out, and the centre too.", "Densities of states are of both spins, and are converged to about 5%, except beside narrow peaks and in dips. Those at the Fermi level are averaged over about 0.1 eV, so beside a steep edge they take in its tail.", "The rest of the states lies in shells that aren't named, such as most elements' outer s, or in no orbital, as between the atoms. Most metals' empty p shells aren't projected on, so their neighbours' counts and shares take in part of that weight.", "These states are calculated without spin–orbit coupling, which would split Ir 5d."], "values": {"filled_shells": {"Ir 5d": {"electrons_per_atom": 7.7, "centre_eV": -4.95, "lower_mark_eV": -7.7, "upper_mark_eV": -3.1}, "P 3p": {"electrons_per_atom": 3.4, "centre_eV": -5.8, "lower_mark_eV": -10.6, "upper_mark_eV": -2.7}}, "states_at_the_fermi_level_per_eV_per_atom": 0.47, "mean_states_per_eV_per_atom_in_ranges_from_the_fermi_level": {"−1.5 to 0 eV": 0.046, "−0.3 to 0 eV": 0.19, "0 to 0.3 eV": 0.4, "0 to 1.5 eV": 0.49}, "shares_at_the_fermi_level_percent": {"P 3p": 46, "Ir 5d": 20, "the rest": 34}, "states_at_the_fermi_level_per_eV_per_atom_of_its_element": {"Ir 5d": 0.4, "P 3p": 0.3}}, "structure": {"cell": {"a": 8.081}, "sites": [["Na", "2a", 0, 0, 0], ["Ir", "8c", 0.25, 0.25, 0.25], ["P", "24g", 0, 0.1396, 0.3551]], "relaxed_in": "r²SCAN", "starting_structure": "a guess, made by putting other elements into another crystal's structure, and relaxing or resizing it with learned potentials"}, "ground_state": {"method": "r²SCAN", "program": "our DFT code", "energy_above_hull_meV_per_atom": 25, "magnetic_order": "none"}, "notes_on_the_results": {"notes": ["Within 1.5 eV of the Fermi level the density of states, per eV and atom and averaged over about 0.1 eV, is highest (0.69) at +0.70 eV. It stays above half of that from −0.08 to +0.97 eV. Unaveraged, it is under 0.002, as in a gap or a very light band, from about −0.57 to −0.22 eV."]}, "run_times": {"this_property": ["Our DFT code, r²SCAN single point with density of states (17 atoms, 6×6×6 k-mesh, 12×12×12 k-mesh for the density of states): 27 s on 16 vCPUs (Intel Xeon)."]}}